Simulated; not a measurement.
{"series": "The ideal strength of bcc crystals in uniaxial strain normal to (1 1 1)", "what_changes": "the crystal", "about": "These values are gathered from the members' own records, and the series may have further members that aren't given here. A pair of members is compared in the methods that have both. The methods disagree on it if two put it in opposite orders, each by more than any stated margin, and it's otherwise too close to tell if one is within that margin. Signs are counted likewise. A percentage is null where the mean size is within the margin. Agreement between methods doesn't show that they're right.", "quantities": [{"quantity": "the peak stress, in GPa", "methods_and_checks": ["The ideal strength is the first peak of the true stress against the engineering strain, along a path that keeps the cell's periodicity and the symmetry that the load leaves. It is an upper bound for a crystal with no defects, and real ones usually fail far below it. Each functional followed its own path in VASP 6.6.1 (a patched build). Values of this sort haven't been checked against measurements."], "members": [{"member": "bcc Mo", "note": "In r²SCAN the path becomes unstable at about 14.8% strain and 34.9 GPa, which is 77% of its highest stress, by a soft phonon at q = (1, 0, 0). Beyond that the crystal would leave this path. It may fail there, or turn into a less symmetric form that carries more, which wasn't followed.", "r2SCAN": 45.6, "PBEsol": 46.3, "RPBE": 40.7}, {"member": "bcc Ta", "note": "In r²SCAN the path becomes unstable at about 9.9% strain and 21.8 GPa, which is 59% of its highest stress, by a soft phonon at q = (0.25, 0.25, -0.25). Beyond that the crystal would leave this path. It may fail there, or turn into a less symmetric form that carries more, which wasn't followed. If held to the path, it is stable again at a strain of 21.0%.", "r2SCAN": 36.7, "PBEsol": 37.5, "RPBE": 33.0}, {"member": "bcc W", "r2SCAN": 53.9, "PBEsol": 53.7, "RPBE": 48.2}], "agreement": {"margin": 0.2, "all methods": {"on_each_member's_sign": {"agree": 3, "disagree": 0}, "on_each_pair's_order": {"agree": 3, "disagree": 0}}, "PBEsol against r2SCAN": {"on_each_member's_sign": {"agree": 3, "disagree": 0}, "on_each_pair's_order": {"agree": 3, "disagree": 0}, "mean_difference": 0.433, "mean_absolute_difference_as_percent_of_the_mean_size": 1.2, "mean_absolute_difference_in_changes_between_members_as_percent_of_their_mean_size": 5.8}, "RPBE against r2SCAN": {"on_each_member's_sign": {"agree": 3, "disagree": 0}, "on_each_pair's_order": {"agree": 3, "disagree": 0}, "mean_difference": -4.77, "mean_absolute_difference_as_percent_of_the_mean_size": 10.5, "mean_absolute_difference_in_changes_between_members_as_percent_of_their_mean_size": 11.6}}}, {"quantity": "the strain at the peak, in per cent", "methods_and_checks": ["The ideal strength is the first peak of the true stress against the engineering strain, along a path that keeps the cell's periodicity and the symmetry that the load leaves. It is an upper bound for a crystal with no defects, and real ones usually fail far below it. Each functional followed its own path in VASP 6.6.1 (a patched build). Values of this sort haven't been checked against measurements."], "members": [{"member": "bcc Mo", "note": "In r²SCAN the path becomes unstable at about 14.8% strain and 34.9 GPa, which is 77% of its highest stress, by a soft phonon at q = (1, 0, 0). Beyond that the crystal would leave this path. It may fail there, or turn into a less symmetric form that carries more, which wasn't followed.", "r2SCAN": 33.0, "PBEsol": 30.0, "RPBE": 30.0}, {"member": "bcc Ta", "note": "In r²SCAN the path becomes unstable at about 9.9% strain and 21.8 GPa, which is 59% of its highest stress, by a soft phonon at q = (0.25, 0.25, -0.25). Beyond that the crystal would leave this path. It may fail there, or turn into a less symmetric form that carries more, which wasn't followed. If held to the path, it is stable again at a strain of 21.0%.", "r2SCAN": 42.0, "PBEsol": 42.0, "RPBE": 42.0}, {"member": "bcc W", "r2SCAN": 33.0, "PBEsol": 30.0, "RPBE": 30.0}], "agreement": {"margin": 2.0, "all methods": {"on_each_member's_sign": {"agree": 3, "disagree": 0}, "on_each_pair's_order": {"agree": 2, "disagree": 0, "too_close_to_tell": 1}}, "PBEsol against r2SCAN": {"on_each_member's_sign": {"agree": 3, "disagree": 0}, "on_each_pair's_order": {"agree": 2, "disagree": 0, "too_close_to_tell": 1}, "mean_difference": -2.0, "mean_absolute_difference_as_percent_of_the_mean_size": 5.6, "mean_absolute_difference_in_changes_between_members_as_percent_of_their_mean_size": 33.3}, "RPBE against r2SCAN": {"on_each_member's_sign": {"agree": 3, "disagree": 0}, "on_each_pair's_order": {"agree": 2, "disagree": 0, "too_close_to_tell": 1}, "mean_difference": -2.0, "mean_absolute_difference_as_percent_of_the_mean_size": 5.6, "mean_absolute_difference_in_changes_between_members_as_percent_of_their_mean_size": 33.3}}}]}